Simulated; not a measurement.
{"what": "One Ar atom of 50 eV hits α-quartz SiO₂(0001) with 9.7 geminal silanols per nm², after adding 2.8 HF per nm², along the normal, as an ion from a plasma would", "aimed_at": "a point 0.1 Å from the highest Si atom", "series": "Other records change one of the energy, the projectile, the angle, the aim and the surface.", "method": "Born–Oppenheimer dynamics on r²SCAN forces from plane-wave PAW DFT in VASP, at a cutoff of 400 eV, with the PAW files Si_GW, O_GW_new, H_GW, F_GW_new and Ar_GW, the Γ point, Gaussian smearing of 0.08 eV and no dipole correction. Our script moved the atoms by velocity Verlet, with a varying time step. The slab was relaxed in r²SCAN, to forces of 0.03 eV/Å, and starts at rest, with no thermal or zero-point motion. The Ar arrives as a neutral atom with 50 eV far from the surface, and stands for an ion that has been neutralised on its way in. The atoms at the slab's back are on weak springs, with friction and a mass of at least 16 daltons, so that they take up the shock as a deep solid would. Atoms over 4.8 Å to the side of the first contact have a weaker friction, which takes up what would have spread sideways, unless the projectile has touched them or they're off their sites. Spin-polarised states are tried as atoms come loose. They're also tried every 70 steps while a bond is broken. From 153 fs on, up to 32 more trials come every four steps while a recoil of B, C, N, O, S, Se, Mo or W that has been torn from its bonds has no moment, or has come back with a high spin (when a lower one is tried), and up to 20 of them every ten steps while a bond is broken and there's no spin. A torn recoil counts as loose. If a trial's state is lower, and the atom or group that gains the moment is loose, that gets the difference back as motion, having been pulled back by too high a state. Otherwise the difference is lost. Whatever comes clear of the slab is taken out of the cell, and its energy is corrected for the rest of its way by calculating it and the slab apart. The run ends 60 fs after the last atom had 1 eV or was on its way out, or at a limit of time or steps. It goes on for up to 510 fs after the hardest collision while a halogen, or a projectile heavier than He, is driven in and most of the energy is potential, since it may then rebound. If a bond has changed, an atom other than H is over 2 Å from its place, or the slab has gained or lost an atom, it's then relaxed with its back held, which is a sudden quench.", "surface": "The slab was cut from the bulk crystal, with five planes of Si. Its lowest layers are held at the bulk's places, and their cut bonds are capped with OH. Its top was annealed with the learned potential PET-MAD-S 1.6, and r²SCAN+rVV10 then chose among several forms. The modified layer is the lowest of 6,396 structures that a search on learned potentials tried, of which r²SCAN+rVV10 in our DFT code relaxed and ranked the best. It needn't be the form that a plasma leaves. The cell is Si₃₅O₈₄F₄H₃₂, over 144 Å², and 11.8 Å thick. Here only 49 atoms count as its back, and the rest are free. Before the impact, as judged by distance, 4 of the cell's 4 F atoms are already bonded to the host (as 4 SiF), and these molecules or ions lie loose on it: 4 H₂O.", "known_errors": "This is one trajectory, and no yield or mean. The first collision changes smoothly with the aim and the energy, but what leaves and what damage stays can change wholly with a shift of a few tenths of an Å, as a real surface's vibrations would bring. The surface is undamaged, where one under a plasma is soon disordered. The electrons stay in their ground state, so an ion's neutralisation energy and any heating of the electrons are left out. Along the part of its path that lies no more than 1 Å outside the slab, Lindhard and Scharff's formula puts the projectile's loss to them at 2.4 eV (5% of its energy), which is only a rough guide for so slow an atom, and ignores the slab's gap, which should lessen it. The usual cells' sizes and frictions were tested with the learned potential NEP89 and a ZBL repulsion, on 780 impacts of Ar at 25 to 75 eV on 13 surfaces, against cells of about 800 to 1,500 atoms, which for the amorphous ones were wider but no deeper. The projectile's fate was the same in 97%, and the energy that it kept differed by a mean 0.4% of the impact's. Where either cell lost an atom off its top, both lost as many in about 70%. The counts of broken bonds differed by 28% of their mean. This sort of impact hasn't been checked against measurements.", "doubts": ["Some of these results are doubtful; see the notes after them."], "depths": "Depths count down from the host's top, which is the highest atom of its own elements in the slab at rest, outside any loose molecule, and are negative above that. Bonds are judged by distance.", "first_atoms_near_the_line_of_flight_in_r²SCAN": [{"atom": "H", "depth_Å": -1.64, "off_the_line_by_Å": 1.57, "bonded_to": "1 O", "its_shortest_bond_Å": 1.01, "Bader_charge_e": 0.71}, {"atom": "O", "depth_Å": -1.65, "off_the_line_by_Å": 1.78, "bonded_to": "2 H", "its_shortest_bond_Å": 0.97, "Bader_charge_e": -1.35}, {"atom": "H", "depth_Å": -0.45, "off_the_line_by_Å": 1.46, "bonded_to": "1 O", "its_shortest_bond_Å": 1.05, "Bader_charge_e": 0.71}, {"atom": "H", "depth_Å": -0.93, "off_the_line_by_Å": 1.99, "bonded_to": "1 O", "its_shortest_bond_Å": 0.98, "Bader_charge_e": 0.79}], "outcome_in_r²SCAN": "The Ar is reflected, and keeps 1.22 eV (2.4% of its energy). Knocked off the top: H₂O (loose before the impact). Once relaxed, atoms of the slab that have moved by over 1 Å: 2 Si, 6 O, 1 F and 6 H (the deepest began 3.0 Å beneath the host's top). The furthest move is 4.55 Å. Bonds between its remaining atoms that are broken: 2 Si–O. New ones: 2 Si–O and 1 Si–F (1.66 to 1.76 Å).", "the_trajectory_in_r²SCAN": {"fs": 414, "steps": 400, "the_projectile's_greatest_depth_Å": 0.11, "its_closest_approaches_Å": {"H": 1.84, "O": 1.62, "Si": 1.46}, "falls_to_a_lower_electronic_state": ["0.33 eV at 60 fs"], "what_came_clear": [{"what": "H₂O (loose before the impact)", "through": "the top", "clear_after_fs": 101, "from_depths_Å": [-1.6, -1.6, -1.4], "degrees_from_the_normal": 21, "cost_of_the_rest_of_its_way_when_taken_out_eV": 0.05, "kinetic_energy_of_spinning_and_vibrating_then_eV": 0.3}, {"what": "Ar", "through": "the top", "clear_after_fs": 347, "kinetic_energy_far_away_eV": 1.22, "degrees_from_the_normal": 12, "turned_by_degrees": 168, "cost_of_the_rest_of_its_way_when_taken_out_eV": 0.02}], "greatest_kinetic_energy_of_one_of_the_slab's_atoms_eV": {"Si": {"in_the_trajectory": 11.24, "from_a_head-on_collision_of_two_free_atoms": 48.48}, "O": {"in_the_trajectory": 12.9, "from_a_head-on_collision_of_two_free_atoms": 40.84}, "H": {"in_the_trajectory": 1.2, "from_a_head-on_collision_of_two_free_atoms": 4.8}, "F": {"in_the_trajectory": 0.81, "from_a_head-on_collision_of_two_free_atoms": 43.68}}, "where_the_energy_is_at_the_end_eV": {"the_motion_of_all_that_left": 2.41, "the_motion_of_all_that_stayed": 9.55, "potential_energy": 16.04, "taken_up_by_friction": 23.35, "lost_in_changes_of_electronic_state": 0.33, "lost_by_the_total's_error": -1.68}, "some_steps": {"columns": ["fs", "the projectile's depth, Å", "its kinetic energy, eV", "its nearest atom, Å", "the slab's kinetic energy, eV", "the potential energy, eV"], "rows": [[0.8, -4.47, 50.02, "H 3.23", 0.0, -0.02], [5.0, -3.82, 49.93, "H 2.68", 0.0, 0.07], [9.2, -3.17, 49.32, "H 2.20", 0.01, 0.66], [13.4, -2.52, 47.4, "H 1.89", 0.2, 2.4], [17.7, -1.89, 44.91, "H 1.88", 1.14, 3.96], [22.1, -1.26, 40.75, "H 1.92", 2.49, 6.75], [27.6, -0.56, 25.69, "O 1.62", 8.18, 16.17], [32.0, -0.16, 9.97, "Si 1.47", 19.5, 20.65], [80.4, 0.09, 1.46, "O 2.68", 15.73, 32.46], [165.6, -0.93, 1.2, "O 2.85", 17.29, 24.16], [265.6, -3.32, 1.25, "H 2.76", 14.05, 20.77], [340.6, -5.11, 1.24, "H 3.29", 10.61, 18.75], [381.4, null, null, null, 10.14, 17.15]]}}, "the_hardest_collision": {"about": "The step with the greatest force on the projectile, before anything had left. Its potential energy counts from the slab at rest and the projectile far away, and is a single point in each method on r²SCAN's structures.", "fs": 32.0, "depth_Å": -0.16, "nearest_atom": "Si", "distance_Å": 1.47, "r²SCAN_force_eV_per_Å": 53.0, "the_projectile's_kinetic_energy_eV": 9.97, "potential_energy_eV": {"r²SCAN": 20.65, "r²SCAN+rVV10": 20.47, "PBEsol": 19.99, "RPBE": 21.46}, "the_methods'_spread": "1.47 eV, which is 3% of the impact's energy"}, "afterwards": {"about": "The slab was relaxed in r²SCAN to forces of 0.05 eV/Å, which can leave a few tenths of an eV of strain. The lasting energy is that of this slab, and of each atom or group that was taken out, relaxed and at rest, over the untouched slab's and the free projectile's. The other methods' are single points on r²SCAN's structures.", "lasting_energy_eV (negative is downhill)": {"r²SCAN": 6.86, "r²SCAN+rVV10": 6.87, "PBEsol": 6.64, "RPBE": 6.88}, "methods_on_its_sign": "they agree", "starting_places_with_no_like_atom_within_1_Å": "2 Si, 7 O, 1 F and 8 H", "the_furthest_moves_of_over_1_Å": ["H from 0.13 1.99 0.93 to 3.67 3.65 3.24", "O from 0.95 2.08 1.45 to 4.03 4.45 2.83", "H from 1.49 2.74 0.97 to 3.58 4.51 1.96", "H from -1.99 0.66 -0.23 to -2.74 0.78 -2.57", "O from -1.02 0.85 -0.19 to -1.84 0.47 -2.47", "O from 0.50 -1.34 -0.42 to 2.28 -0.96 -1.43", "Si from -0.09 -0.03 -1.18 to 1.34 -0.14 -2.46", "H from 1.01 -1.06 0.45 to 1.80 -1.37 -0.69", "Si from 1.63 1.70 -2.98 to 0.86 2.64 -2.28", "O from -3.77 0.24 -0.63 to -4.52 0.95 -0.01"]}, "starting_structure": {"about": "36 atoms at and beneath the first contact, relaxed in r²SCAN. All places are in Cartesian Å, with x and y from the aim, and z from the host's top. The line of flight crosses x = y = 0 at z = -1.18.", "cell": [[6.439, 11.153, 0.0], [-12.878, 0.0, 0.0], [0.0, 0.0, 25.8]], "r²SCAN_gap_on_these_k-points_eV": 5.76, "atoms": ["O 1.71 -0.48 1.65", "H 1.49 0.50 1.64", "O 0.95 2.08 1.45", "H 2.65 -0.53 1.39", "H -0.91 -4.26 1.04", "H 1.49 2.74 0.97", "H 0.13 1.99 0.93", "H 1.01 -1.06 0.45", "O 2.80 3.86 0.00", "F 3.84 -1.00 -0.04", "O -1.02 0.85 -0.19", "O 0.14 -3.86 -0.19", "H -1.99 0.66 -0.23", "H 0.21 -2.85 -0.32", "H -4.22 -0.61 -0.38", "O 0.50 -1.34 -0.42", "F -0.54 3.51 -0.61", "F 4.15 1.77 -0.61", "O -3.77 0.24 -0.63", "Si -0.09 -0.03 -1.18", "Si 3.61 3.14 -1.20", "Si -4.56 1.52 -1.21", "O -2.49 -2.41 -1.68", "O 1.17 0.86 -1.68", "O -3.40 2.53 -1.69", "O 2.24 -4.01 -1.85", "O 3.64 -1.93 -2.46", "O -0.96 -0.45 -2.48", "O 2.67 2.84 -2.48", "Si -2.04 -1.54 -2.97", "Si 1.63 1.70 -2.98", "O 1.27 -2.33 -3.66", "O -3.31 -0.82 -3.66", "O 0.35 2.40 -3.67", "O 2.36 0.78 -4.10", "O -1.33 -2.46 -4.11"]}, "notes_on_the_results": {"doubts": ["The total energy rose by up to 1.68 eV (3% of the impact's energy).", "The run reached its limit of steps at 414 fs, while an atom was still fast or loose or might rebound, so more might yet have happened."]}, "run_times": ["r²SCAN relaxation in VASP (155 atoms): 2,740 s on 32 vCPUs (Intel Xeon).", "single points of a free atom or molecule in VASP, in several spin states (r²SCAN), 2 runs (1 to 3 atoms): 32 to 63 s each on 16 vCPUs (AMD EPYC).", "a leg of a r²SCAN trajectory in VASP, 6 runs (156 atoms): 3,612 to 7,444 s each on 32 vCPUs (AMD EPYC, Intel Xeon).", "single points in VASP (r²SCAN, r²SCAN+rVV10, PBEsol, RPBE), 3 runs (152 to 156 atoms): 226 to 307 s each on 32 vCPUs (AMD EPYC).", "single points of a free atom or molecule in VASP, in several spin states (r²SCAN, r²SCAN+rVV10, PBEsol, RPBE), 2 runs (1 to 3 atoms): 54 to 114 s each on 16 vCPUs (AMD EPYC, Intel Xeon).", "r²SCAN relaxation in VASP, after an impact (152 atoms): 3,463 s on 32 vCPUs (AMD EPYC).", "r²SCAN relaxation in VASP, after an impact (3 atoms): 78 s on 4 vCPUs (AMD EPYC).", "r²SCAN single point in VASP, with Bader's charges by critic2 (155 atoms): 202 s on 32 vCPUs (Intel Xeon)."]}